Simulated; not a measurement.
{"property": "local vibrational modes of a defect", "host": "Hf₀.₅Zr₀.₅O₂ in hafnia's polar orthorhombic form, with Hf and Zr in alternate (001) planes", "formula": "HfZrO4", "defect": "a vacancy of Zr paired with an interstitial H", "symbol": "v_Zr–H_i", "charge": "-3", "space_group_of_the_host": "Pc", "series": ["Local modes of an interstitial H paired with another defect, in Hf₀.₅Zr₀.₅O₂ in hafnia's polar orthorhombic form, with Hf and Zr in alternate (001) planes", "Local modes of v_Zr–H_i in Hf₀.₅Zr₀.₅O₂ in hafnia's polar orthorhombic form, with Hf and Zr in alternate (001) planes, by charge", "Local modes of v_Zr–H_i(-3) across hosts"], "method": "Every value is calculated by DFT, and not measured, in the plane-wave PAW program VASP 6.6.1, and is in the meta-GGA r²SCAN unless it's under another method's name. The cell has 96 sites, on the lattice of r²SCAN in our DFT code, with one mean-value k-point, a cutoff of 500 eV and the PAW files H_GW, Hf_sv_GW, O_GW_new and Zr_sv_GW. Its charge has a uniform background, and its forces no correction for that. Each run began with a rough one in PBEsol, from neutral atoms, whose mismatch in charge can set off a BRMIX warning there. The form and spin that it starts from were the lowest at this charge in HSE06, in a search of many sites, shapes and spins in our DFT code, on an earlier build, in which this charge is stable for some Fermi levels. That leaves out states whose carrier spreads into the host's bands. Such a search misses a lower form in about 4% of cases. r²SCAN relaxed that start, and moved the light atom (H#1) by ±0.02 Å along three axes. The other force constants began as the perfect supercell's in r²SCAN, with guessed springs for new bonds. Those that a local mode needs were then calculated, by further moves along it, until at least 95% of it lay along calculated moves. That analysis is by our own code. To compare methods, the screened hybrid HSE06 and the GGAs PBEsol and RPBE were each set to relax the defect in that cell, and to move it there along the highest of those modes, up to three (only the highest of a degenerate set), allowing for a small change in their shape. All keep that one lattice. Each method's own would change its values. A stretch's anharmonic levels solve Schrödinger's equation on r²SCAN's curve along that mode alone. That leaves out its coupling to bends, rotation and the neighbours' own motion, which matters most for H between two atoms or in a strong hydrogen bond. There is no dispersion term, spin–orbit coupling, temperature or zero-point expansion of the lattice.", "lab_check": "For modes of H, r²SCAN passed a check against 43 measured lines, mostly stretches, in Si, Ge, III–V and II–VI compounds and oxides. Taking the anharmonic fundamental where one is given, it was 3.3% off on average and 12% at worst, and its changes between defects in one host were 15% off, with the right sign in all 61 that were over 3%. Ten of those stretches have only a harmonic value, which was 5% too high on average. With the same anharmonic shifts, HSE06 was about 4% off (mostly too high), PBEsol 6% (mostly too low) and RPBE 3%. Over both H and heavier atoms, 45 isotope shifts were 4.6% off. Most of the measured lines were read in abstracts, reviews and tables, and no mode in a gap of the host's bands was among them.", "known_error": "In 95 defects in oxides, nitrides and other crystals with wide gaps, a cell of about twice this size changed local modes by 0.5% on average and 2.6% at most, but for one that relaxed otherwise. A 2×2×2 k-mesh changed those of about 120 defects by 0.2% on average and 3% at most. Harder PAW files at 950 eV changed 115 defects' modes by 0.5% on average and 7% at most. Moving every atom changed three defects' by at most 0.2%. A mode near a band's edge can count as local in one cell and not in another, and one can be missed if it's weakly localised, above all in a gap, or if it lies mostly on a displaced neighbour. Under 1,000 cm⁻¹ HSE06's values, which come from its forces, are now and then rough. ", "definitions": "A local mode here lies outside the perfect crystal's phonon bands (over 1% above their top, or in a gap and 2.5% clear of them), and has at least 30% of its kinetic energy on the light atoms and their neighbours. The defect's other atoms may have modes of their own, which are given apart, and only where they were calculated and lie over 2% above the bands. The point group is that of the atoms within about 3 Å of the defect, to 0.05 Å. Modes that it makes degenerate are given as one, at their mean, since the cell's shape and its k-points can split them, and can lower the point group too. Wavenumbers are harmonic unless they're called anharmonic, and are for each element's commonest isotope. Whether a mode shows in infrared absorption or Raman scattering isn't calculated. A light atom's force constants and own wavenumbers are with every other atom held, along its three principal axes, and aren't lines of a spectrum. Its quartiles are those of the wavenumbers among which its kinetic energy along that axis is shared once all atoms move. Inside the host's bands these are rough, since they rest mostly on the perfect crystal's force constants, and are no sharp lines. A small v is a vacancy.", "structure_in_r²SCAN": {"shape": "One H lies between the sites, with 1 O at 0.97 Å. A 7-fold site of Zr is empty, 1.10 Å from the H.", "point_group": "C1", "atoms_Å": {"H#1": "0.000 0.000 0.000", "O#2": "0.382 -0.835 -0.304", "O#3": "-2.277 -0.136 -0.436"}, "largest_force_left_eV/Å": 0.006}, "electrons_in_r²SCAN": {"net_spin_μB": 0, "least_gap_within_one_spin_at_the_k_point_eV": 4.42, "energies_of_other_net_spins_above_it_unrelaxed_eV": {"2 μB": 4.56}}, "top_of_the_host's_phonon_bands_in_r²SCAN": "784 cm⁻¹, from the force constants of a perfect cell of 144 sites. Those lack the long-range field of the longest longitudinal optical waves, which may lie higher, or in a gap. Without that field a gap among the optical bands can also close, and a mode in it then isn't listed.", "local_modes": [{"r²SCAN_wavenumber_cm⁻¹": 3713, "degeneracy": 1, "lies": "374% above the host's phonon bands", "motion": "It mainly stretches O#2–H#1.", "shares_of_its_kinetic_energy": {"H#1": 0.94, "O#2": 0.06}, "moves_for_a_longest_of_1": {"H#1": "-0.39 0.86 0.31", "O#2": "0.02 -0.05 -0.02"}, "changes_of_bonds_with_those_moves": {"H#1–O#2": 1.06}, "isotopes_in_r²SCAN": [{"change": "D in place of H at H#1", "wavenumber_cm⁻¹": 2703, "shift_cm⁻¹": -1009.9, "ratio_of_H's_to_D's": 1.374}, {"change": "¹⁸O in place of ¹⁶O at O#2", "wavenumber_cm⁻¹": 3700, "shift_cm⁻¹": -12.0}], "anharmonic_in_r²SCAN": {"fundamental_cm⁻¹": 3552, "change_from_the_harmonic_%": -4.3, "first_overtone_cm⁻¹": 6938, "fundamental_with_D_cm⁻¹": 2618, "ratio_of_H's_to_D's": 1.357, "change_in_O#2–H#1_in_Å_and_energy_in_eV": ["-0.249 2.930", "-0.125 0.507", "0.000 0.000", "0.125 0.283", "0.249 0.878", "0.374 1.557"]}, "by_method_cm⁻¹": {"r²SCAN": 3713, "HSE06": 3787, "PBEsol": 3588, "RPBE": 3663}, "methods'_range_as_%_of_their_mean": 5.4}, {"r²SCAN_wavenumber_cm⁻¹": 853, "degeneracy": 1, "lies": "9% above the host's phonon bands", "motion": "H#1 moves across its bond to O#2: a bend, or wag.", "shares_of_its_kinetic_energy": {"H#1": 0.82, "O#2": 0.12}, "moves_for_a_longest_of_1": {"H#1": "0.46 -0.11 0.88", "O#2": "-0.06 0.00 -0.08"}, "isotopes_in_r²SCAN": [{"change": "D in place of H at H#1", "no_value": "It then mixes with other modes, or no longer counts as local."}, {"change": "¹⁸O in place of ¹⁶O at O#2", "wavenumber_cm⁻¹": 848, "shift_cm⁻¹": -5.4}], "by_method_cm⁻¹": {"r²SCAN": 853, "HSE06": 860, "PBEsol": 815, "RPBE": 839}, "methods'_range_as_%_of_their_mean": 5.4}], "light_atoms_in_r²SCAN": [{"atom": "H#1", "neighbours_Å": {"O#2": 0.967}, "nearest_N_O_or_F_that_it_faces": "O#3, at 2.32 Å from it and 2.75 Å from O#2, with an angle of 106° at the H", "principal_axes": [{"axis": "-0.39 0.86 0.31", "force_constant_eV/Å²": 48.2, "own_wavenumber_cm⁻¹": 3604, "quartiles_cm⁻¹": [3710, 3710, 3710]}, {"axis": "0.44 -0.12 0.89", "force_constant_eV/Å²": 2.39, "own_wavenumber_cm⁻¹": 804, "quartiles_cm⁻¹": [850, 850, 850]}, {"axis": "0.80 0.49 -0.34", "force_constant_eV/Å²": 0.72, "own_wavenumber_cm⁻¹": 441, "quartiles_cm⁻¹": [310, 450, 530]}], "harmonic_zero_point_energy_saved_by_D_meV": 85}], "bonds_by_method_Å": {"H#1–O#2": {"r²SCAN": 0.967, "HSE06": 0.963, "PBEsol": 0.979, "RPBE": 0.972}, "H#1···O#3": {"r²SCAN": 2.323, "HSE06": 2.319, "PBEsol": 2.277, "RPBE": 2.361}}, "host_crystal": {"primitive_cell_Å": ["0.0000 5.0511 0.0000", "-0.0077 0.0000 5.0781", "5.2654 0.0000 -0.0080"], "supercell_matrices": {"96 sites": [[0, 0, 2], [1, 2, 0], [-2, 0, 1]]}}, "run_times": ["r²SCAN relaxation, force constants and local modes, in VASP, in the small cell (96 atoms): 3,874 s on 16 vCPUs (AMD EPYC).", "HSE06 relaxation and displacements, in VASP, in the small cell (96 atoms): 7,238 s on 32 vCPUs (AMD EPYC).", "PBEsol relaxation and displacements, in VASP, in the small cell (96 atoms): 1,337 s on 16 vCPUs (AMD EPYC).", "RPBE relaxation and displacements, in VASP, in the small cell (96 atoms): 1,376 s on 16 vCPUs (AMD EPYC).", "r²SCAN single point at another spin, in VASP, in the small cell (96 atoms): 436 s on 16 vCPUs (Intel Xeon)."]}